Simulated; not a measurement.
{"formula": "Ti8CO3", "space_group": "C2/m", "property": "plasma frequency and Fermi velocity", "method": {"name": "r²SCAN", "program": "The DFT code and BoltzTraP2 26.3.1", "known_error": "In our tests on 28 metals, its plasma frequencies missed the measured ones by 13% in the median and were mostly too high, most of all in the magnets Fe and FeSn, at 1.7 and 2.6 times the measured."}, "notes": ["BoltzTraP2 interpolated the bands from 2858 irreducible k-points. The sums over the Fermi surface are at 300 K, without spin–orbit coupling. The plasma frequency is Drude's, unscreened. All electrons are taken to have one mean free path λ, which isn't calculated. Correlations that make electrons heavier are left out."], "structure": {"cell": {"a": 9.59, "b": 5.975, "c": 7.051, "beta": 132.84}, "sites": [["Ti", "4i", 0.1993, 0, 0.6673], ["Ti", "4i", 0.2938, 0, 0.329], ["Ti", "8j", 0.0455, 0.2475, 0.8346], ["C", "2a", 0, 0, 0], ["O", "2b", 0, 0.5, 0], ["O", "4f", 0.25, 0.25, 0.5]], "relaxed_in": "r²SCAN", "starting_structure": "a guess, made by putting other elements into another crystal's structure, and relaxing or resizing it with learned potentials"}, "values": {"plasma_frequency_eV": 2.78, "rms_fermi_velocity_1e5_m_per_s": 2.7, "resistivity_times_mean_free_path_1e-16_ohm_m2": 18.4, "lowest_plasma_frequency_eV": 2.36, "highest_plasma_frequency_eV": 3.37, "resistivity_times_mean_free_path_along_best_axis_1e-16_ohm_m2": 13.5, "resistivity_times_mean_free_path_along_worst_axis_1e-16_ohm_m2": 23.6}, "ground_state": {"method": "r²SCAN", "program": "dft", "energy_above_hull_meV_per_atom": 10, "magnetic_order": "none"}, "notes_on_the_results": {"notes": ["The plasma frequency is 3.37 eV at 7° from a, 2.49 along b and 2.36 at 7° from the normal to the ab plane, with a root mean square of 2.78. On their own k-mesh, these sums have 0.50 states per eV and atom at the Fermi level.", "The resistivity times λ is 13.5 × 10⁻¹⁶ Ω m² at 8° from a, 21.3 along b and 23.6 at 8° from the normal to the ab plane, with a harmonic mean of 18.4."]}, "run_times": {"this_property": ["r²SCAN single point with band energies, 8 runs (12 atoms, 320 k-points): from 13 s (bands at 375 k-points) to 37 s (bands at 1,429 k-points) on 16 vCPUs, summing to 3.1 min.", "BoltzTraP2, band interpolation and Boltzmann transport, 4 runs (12 atoms, 6 bands): from 3 s (143 irreducible k-points) to 34 s (2,858 irreducible k-points) on 4 vCPUs (Intel Xeon), summing to 46 s.", "Together these used 53 vCPU-minutes."]}}